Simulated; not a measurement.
{"series": "Pairs of Y on a site of Zr with a defect on a site of O in zircon-type ZrSiO4, at the charge 0", "what_changes": "the partner", "about": "These values are gathered from the members' own records, and the series may have further members that aren't given here. A pair of members is compared in the methods that have both. The methods disagree on it if two put it in opposite orders, each by more than any stated margin, and it's otherwise too close to tell if one is within that margin. Signs are counted likewise. A percentage is null where the mean size is within the margin. Agreement between methods doesn't show that they're right.", "quantities": [{"quantity": "the relaxation volume, in Å³", "methods_and_checks": ["Plane-wave PAW DFT, from supercells' stresses, with each method on its own lattice. Against measurements, and as a share of their mean size, HSE06 missed the volumes of 12 dopants in Si, Ge, GaAs and diamond by 20% on average, the pressure shifts of 16 levels in Si, Ge, GaAs and InP by 19%, and the traceless dipoles of 6 defects in Si and diamond by 26%, with every clear sign right. Most of those levels' shifts are largely the band's own. No other host was checked, and so no oxide or nitride."], "members": [{"member": "F on a site of O", "HSE06": 8.3, "DD-r²SCAN": 8.0, "r²SCAN": 8.0, "HSEsol": 7.8}, {"member": "N on a site of O", "HSE06": 11.1, "DD-r²SCAN": 11.0, "r²SCAN": 10.7}], "agreement": {"margin": 0.7, "all methods": {"on_each_member's_sign": {"agree": 2, "disagree": 0}, "on_each_pair's_order": {"agree": 1, "disagree": 0}}, "DD-r²SCAN against HSE06": {"on_each_member's_sign": {"agree": 2, "disagree": 0}, "on_each_pair's_order": {"agree": 1, "disagree": 0}, "mean_difference": -0.2, "mean_absolute_difference_as_percent_of_the_mean_size": 2.1, "mean_absolute_difference_in_changes_between_members_as_percent_of_their_mean_size": 7.1}, "r²SCAN against HSE06": {"on_each_member's_sign": {"agree": 2, "disagree": 0}, "on_each_pair's_order": {"agree": 1, "disagree": 0}, "mean_difference": -0.35, "mean_absolute_difference_as_percent_of_the_mean_size": 3.6, "mean_absolute_difference_in_changes_between_members_as_percent_of_their_mean_size": 3.6}}}]}